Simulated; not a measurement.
{"what": "the Ge 2p XPS line, atom by atom", "series": ["the Ge 2p line in this stack, by the atom's bonds and depth, with typical atoms of the commonest and the most unlike bondings", "the core lines of SiO₂ on relaxed Si₀.₅Ge₀.₅(001) and of stacks of the same bonding, by the channel's share of Ge", "the Ge 2p line of Ge in each bonding at an interface, from that of the Si₀.₇₅Ge₀.₂₅ there, by the stack"], "stack": "SiO₂ on relaxed Si₀.₇₅Ge₀.₂₅(001)", "model": "The clean cell has 212 atoms and is 11.0 × 11.0 Å in the plane. It repeats 18 Å of Si₀.₇₅Ge₀.₂₅ and 12 Å of amorphous SiO₂, with no vacuum. In the plane the Si₀.₇₅Ge₀.₂₅ has r²SCAN's lattice constant (a = 5.495 Å). The alloy is ordered, but its atoms that bond to the film's anions are all Si, and those that bear H are Ge. Its band edges are those of a 16-atom cell of another order, which in r²SCAN lay within 0.06 eV (about 10% of the gap) of the mean of six random 64-atom ones. The film is one small, fully bonded network of about 2.3 g/cm³, which stands in for the glass. The channel's atoms with one, two and three bonds to O number 5, 2 and 1 at interface 1, and 4, 3 and 2 at interface 2. The cell has the bonds of a model of SiO₂ on relaxed Si₀.₅Ge₀.₅(001). That is one of 48 networks that were annealed by switching bonds under a model of springs, with four H atoms on chosen sorts of site. The learned potential PET-MAD relaxed the lowest, and r²SCAN chose among eight for a low energy, a clean gap, a small field in the channel and a usual density. The cell was aged until 47 anneals and pushes with PET-MAD proposed nothing that r²SCAN put 0.01 eV lower. r²SCAN then relaxed its atoms and its period. A real interface has many local structures, and this is only one. The alloy's order has two planes of pure Si and two of half Ge in turn, which a trend with depth will follow.", "method": "XPS binding energies by ΔSCF in VASP 6.6.1, with plane waves to 420 eV and PAW potentials, in the screened hybrid HSE06, the meta-GGA r²SCAN and the GGA PBEsol, each self-consistent. A binding energy is the total energy with one core electron taken from one atom, less the ground state's, with the atoms held. The valence electrons relax about the hole. The hole is spherical and has no spin, and the other core electrons are frozen, so there are no multiplets, spin–orbit splittings, satellites or widths. The structures were relaxed beforehand in our DFT code's HSE06. The runs have the one k-point (¼, ¼, ¼). The electron leaves the cell, and the hole's periodic images are removed by this study's own solution of Komsa and Pasquarello's model, with the layers' calculated optical permittivities. That leaves a lone hole at its nearest interface, with the thick layer on each side going on for ever, and with any layer of under 8.5 Å between them as it is. No layer has free carriers. The PAW files are Ge_d_GW, H, O and Si_GW. VASP's warning from BRMIX comes once, as a charged cell's run starts from neutral atoms' densities, and is harmless there. Where mixing didn't settle, a run went on by direct minimisation, and any error from FEXCP is that first try's.", "known_errors": "Against measurements, this study's HSE06 values (r²SCAN's at metals) were off on average by 0.32 eV (28.4%) in 55 shifts of atoms at interfaces or defects (with the right sign in 50 of the 51 of 0.3 eV or more), 0.33 eV (12.1%) in 16 shifts between layers (with the right sign in 16 of the 16 of 0.3 eV or more) and 0.42 eV (42% of a typical shift of 1 eV) in 38 lines counted from another element's or from a metal's Fermi level. Our marks are 25% with nine right signs in ten for each of the first two groups, and 0.5 eV for the third. By those, the first misses. Without GeO₂'s values, whose miss led us to change Ge's PAW file, the first group was 0.29 eV (26.6%) off, and the first misses. 49 more measured values have no calculated one. A measured peak's assignment to a bonding is itself often inferred, and some were measured on another shell, as Ga's and Ge's 3d. Of the shifts in the first two groups, Ge's 5 were 0.70 eV (39%) off, too small. As a test of the frozen core, HSE06's shifts between gas molecules were set against all-electron ΔSCF in PySCF: Ge 2p was, on average over 4 shifts, 0.04 eV (1%) too large. In r²SCAN, a cell of twice the area moved six shifts in three clean stacks by up to 0.04 eV (4% of a shift of 1 eV), and a 4 × 4 mesh of k-points by up to 0.01. A shift between two layers includes this model's interface dipole. Its error can only be judged from the band offsets, which have the functional's own error too.", "conventions": "A shift is positive where the binding energy is higher, and counts from a layer's mean line in the clean stack: Ge 2p from that of the Si₀.₇₅Ge₀.₂₅. A mean line is that of the layer's regular inner atoms, with their mean initial state and the mean screening of up to three of them. A shift's initial-state part is that of the core's Kohn–Sham level in the ground state, and its final-state part is the rest, which comes from how the hole is screened. Each binding energy is calculated as a difference from the same line in a gas. A shift uses no measured value. The valence edge of Si₀.₇₅Ge₀.₂₅ is its bulk's, at the layer's middle in the clean stack, in each functional's own bands, and a crystal's includes spin–orbit coupling. Its distance from this cell's last filled level is our DFT code's, with r²SCAN's for PBEsol. A measurement from the Fermi level is higher by that level's height over the edge. An IAO charge is an atom's charge in our DFT code's intrinsic atomic orbitals, in HSE06, without the hole. Atoms keep their numbers in the clean stack. A depth counts from the plane that divides two layers, which an interface's own atoms can lie on either side of. Both interfaces are relaxed Si₀.₇₅Ge₀.₂₅(001) under SiO₂.", "mean_lines": [{"line": "Ge 2p", "layer": "Si₀.₇₅Ge₀.₂₅", "inner_atoms": 16, "of_which_a_hole_counts_in_the_mean": 1, "shift_eV": "the zero", "Ge 2p binding energy from the valence edge of Si₀.₇₅Ge₀.₂₅, less that of gaseous GeH₄ from the vacuum, eV": {"HSE06": -7.95, "r²SCAN": -7.83, "PBEsol": -7.59}, "standard_deviation_of_their_initial_state_shifts_in_PBEsol_eV": 0.03, "slope_of_the_layer's_initial_state_shifts_along_z_in_PBEsol_eV_per_nm": 0.02, "part of the line that is screening by the other layers, in the continuum model, eV": 0.03}], "atoms_with_a_hole": [{"atom": "Ge61", "place": "7.9 Å into the Si₀.₇₅Ge₀.₂₅ from interface 1", "bonds_angstrom": {"Si68": 2.391, "Si55": 2.398, "Si50": 2.399, "Ge69": 2.45}, "iao_charge": -0.07, "Ge 2p shift, eV": {"HSE06": 0.0, "r²SCAN": 0.0, "PBEsol": 0.0}, "parts_of_PBEsol's_shift_eV": {"initial_state": 0.0, "final_state": 0.0}}, {"atom": "Ge89", "place": "2.5 Å into the Si₀.₇₅Ge₀.₂₅ from interface 1", "bonds_angstrom": {"Si104": 2.368, "Si97": 2.378, "Si83": 2.397, "Si86": 2.4}, "iao_charge": -0.18, "Ge 2p shift, eV": {"HSE06": -0.14, "r²SCAN": -0.14, "PBEsol": -0.13}, "parts_of_PBEsol's_shift_eV": {"initial_state": -0.17, "final_state": 0.04}}, {"atom": "Ge91", "place": "2.3 Å into the Si₀.₇₅Ge₀.₂₅ from interface 1", "bonds_angstrom": {"Si88": 2.418, "Si99": 2.431, "Si81": 2.432, "Ge102": 2.467}, "iao_charge": -0.13, "Ge 2p shift, eV": {"HSE06": 0.04, "r²SCAN": 0.03, "PBEsol": 0.03}, "parts_of_PBEsol's_shift_eV": {"initial_state": -0.03, "final_state": 0.06}}, {"atom": "Ge100", "place": "1.4 Å into the Si₀.₇₅Ge₀.₂₅ from interface 1", "bonds_angstrom": {"H107": 1.52, "Si92": 2.347, "Si97": 2.409, "Ge93": 2.424}, "iao_charge": 0.01, "Ge 2p shift, eV": {"HSE06": -0.17, "r²SCAN": -0.16, "PBEsol": -0.17}, "parts_of_PBEsol's_shift_eV": {"initial_state": -0.31, "final_state": 0.14}}, {"atom": "Ge5", "place": "0.6 Å into the Si₀.₇₅Ge₀.₂₅ from interface 2", "bonds_angstrom": {"H112": 1.521, "Si14": 2.413, "Si4": 2.42, "Si13": 2.423}, "iao_charge": -0.07, "Ge 2p shift, eV": {"HSE06": 0.2, "r²SCAN": 0.21, "PBEsol": 0.17}, "parts_of_PBEsol's_shift_eV": {"initial_state": -0.12, "final_state": 0.29}}], "agreement_of_the_functionals_on_those_shifts": {"margin": 0.1, "all methods": {"on_each_atom's_sign": {"agree": 3, "disagree": 0, "too_close_to_tell": 2}, "on_each_pair's_order": {"agree": 8, "disagree": 0, "too_close_to_tell": 2}}, "r²SCAN against HSE06": {"on_each_atom's_sign": {"agree": 3, "disagree": 0, "too_close_to_tell": 2}, "on_each_pair's_order": {"agree": 8, "disagree": 0, "too_close_to_tell": 2}, "mean_difference": 0.002, "mean_absolute_difference_as_percent_of_the_mean_size": 5.5, "mean_absolute_difference_in_changes_between_atoms_as_percent_of_their_mean_size": 5.4}, "PBEsol against HSE06": {"on_each_atom's_sign": {"agree": 3, "disagree": 0, "too_close_to_tell": 2}, "on_each_pair's_order": {"agree": 8, "disagree": 0, "too_close_to_tell": 2}, "mean_difference": -0.006, "mean_absolute_difference_as_percent_of_the_mean_size": 9.1, "mean_absolute_difference_in_changes_between_atoms_as_percent_of_their_mean_size": 9.8}}, "PBEsol's initial-state shifts of all the Ge atoms, with no hole": [{"layer": "Si₀.₇₅Ge₀.₂₅", "bonded_to": "two Si, one Ge and one H", "atoms": 2, "mean_eV": -0.16, "range_eV": [-0.31, -0.02]}, {"layer": "Si₀.₇₅Ge₀.₂₅", "bonded_to": "three Si and one Ge", "atoms": 18, "mean_eV": -0.01, "range_eV": [-0.1, 0.07]}, {"layer": "Si₀.₇₅Ge₀.₂₅", "bonded_to": "three Si and one H", "atoms": 2, "mean_eV": -0.1, "range_eV": [-0.12, -0.08]}, {"layer": "Si₀.₇₅Ge₀.₂₅", "bonded_to": "four Si", "atoms": 2, "mean_eV": -0.09, "range_eV": [-0.17, -0.02]}], "median minutes for one hole on 32 CPUs, with each functional starting from the last one's orbitals": {"PBEsol": 3.0, "r²SCAN": 3.8, "HSE06": 18.7}, "run_times": ["single points of the ground state in VASP, in PBEsol, then r²SCAN, then HSE06 (212 atoms): 1,857 s on 32 vCPUs (AMD EPYC).", "single points with a core hole in VASP, in PBEsol, then r²SCAN, then HSE06, 5 runs (212 atoms): 1,335 to 2,634 s each on 32 vCPUs (AMD EPYC, Intel Xeon)."]}